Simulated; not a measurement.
{"series": "N₂ molecules in amorphous In–Ga–Zn oxides with In:Ga = 3:1", "what_changes": "Zn's share of the cations, and the rate of cooling where the members' names differ in it", "about": "These values are gathered from the members' own records, and the series may have further members that aren't given here. A pair of members is compared in the methods that have both. The methods disagree on it if two put it in opposite orders, each by more than any stated margin, and it's otherwise too close to tell if one is within that margin. Signs are counted likewise. A percentage is null where the mean size is within the margin. Agreement between methods doesn't show that they're right.", "quantities": [{"quantity": "the mean over sites of the barrier of the lowest hop found at charge 0 (N₂ moves to another place), in eV", "methods_and_checks": ["Plane-wave PAW DFT in our DFT code, in periodic amorphous cells of about 72 metal atoms that a learned potential quenched and r²SCAN relaxed. r²SCAN found the structures, and the hybrids are single points there. DD-PBE0 has 1/ε∞ of exact exchange, and HISS is a double range-separated hybrid. Each site is an O that was chosen beside its cell's widest void. \"HSE06, relaxed\" is no single point, but has each structure converged again in HSE06. At each charge DFT relaxed starting structures about the site. Where a first round of those gave a form of the wanted sort, with an even number of electrons, a learned potential proposed more. The lowest form of that sort was taken, which needn't be the lowest in the cell. Where hops were searched, it then settled, step by step, into any lower minimum that it reaches with its charge kept, either over less than 0.2 eV or, if that minimum is no hop away, by a way no higher than its lowest hop. The film wasn't annealed about it. Only whole, neutral N₂ was searched. The first starts lay within about 3.5 Å of the chosen O, and were followed wherever they relaxed to. No dispersion correction was added, which would lower a molecule's energy in the film. Its turning and rattling are treated as harmonic vibrations, which is crude in a wide void. A hop moves the defect by over 1.5 Å, or changes which anions are bonded to each other. It keeps its charge all the way, and in r²SCAN has a barrier back of at least 0.15 eV. Ways on which the charge leaves for a band weren't aimed at, and don't count. A hop may only cross the void that it's in, and leaving that can take several times as much, so the lowest doesn't show how mobile it is. It starts beside its cell's widest void, so the barriers to leaving that are probably higher than those between narrower places. A hop's barrier is r²SCAN's highest saddle over the start, with no zero-point energy or correction for images. Where it has several, those within 0.1 eV of that one were tested too, and some lower ones, as where its prefactor is large. Its rate adds the waiting time over any of them that lengthens the wait by a quarter or more in some method. An untested one may still be the slowest. A rate is along that one way, and counts no time in any minimum but the start. A hop's end may fall further. A single hop may be undone, so these aren't the activation energies of diffusion. A hop is a site's lowest of its sort in r²SCAN, even where the defect would sooner ionise. A site has no value where none of that sort was converged, and may have none where its search suggests a lower one, so those that have one needn't be typical. Nor has it one in a method in which the hop is shallow, with a filled level at its start or a counted saddle over the conduction edge or within 0.3 eV of it. Of a site's hops that end with the same sort of bonds among anions, only the lowest counts, and none does where a lower way was left unjoined. Two sites that lead to one form and hop count once. The methods share their sites, so they can agree on a difference that is only the sites' scatter. At 14 sites of seven such defects in two compositions, r²SCAN's search was repeated with about twice the starts and paths. Two, of F and Cl in an O's place, found lower starts and hadn't ended. Of the others' 14 lowest barriers, eight stayed within 0.05 eV, and six fell, by 3 to 23%, so a lower hop is often missed. Converged again in cells four times as large, in r²SCAN at the lower cutoff, 13 barriers moved by 0.06 eV (root mean square; 4% of their mean), and one of them by about 20%. Another, which moves 26 atoms, didn't converge there. At the same structures, 94 r²SCAN barriers, none of them O₂'s, differed in VASP by 0.05 eV (root mean square; 4% of their mean), and the oxide ion's by 9%. Against the RPA at the same structures, 131 barriers of F, Cl, N₂ and the oxide ion differed by 8% in r²SCAN, 4% in HSE06, 5% in DD-PBE0 and 14% in HISS (root mean squares, over their mean of 1.3 eV). These defects' prefactors weren't tested, and nor was the harmonic approximation. We know of no measured barrier or rate that is surely this defect's, so these values are unchecked."], "members": [{"member": "In:Ga:Zn = 3:1:0, cooled at 10 K/ps", "note": "Over 8 of 8 sites, with a standard error of about 0.36.", "r²SCAN": 1.87, "HSE06": 1.82, "DD-PBE0": 1.83, "HISS": 1.85}, {"member": "In:Ga:Zn = 3:1:1, cooled at 10 K/ps", "note": "Over 7 of 8 sites, with a standard error of about 0.28.", "r²SCAN": 2.26, "HSE06": 2.27, "DD-PBE0": 2.27, "HISS": 2.29, "HSE06, relaxed": 2.26}, {"member": "In:Ga:Zn = 3:1:2, cooled at 10 K/ps", "note": "Over 6 of 7 sites, with a standard error of about 0.35.", "r²SCAN": 1.68, "HSE06": 1.67, "DD-PBE0": 1.66, "HISS": 1.64, "HSE06, relaxed": 1.67}], "agreement": {"margin": 0.52, "all methods": {"on_each_member's_sign": {"agree": 3, "disagree": 0}, "on_each_pair's_order": {"agree": 1, "disagree": 0, "too_close_to_tell": 2}}, "HSE06 against r²SCAN": {"on_each_member's_sign": {"agree": 3, "disagree": 0}, "on_each_pair's_order": {"agree": 1, "disagree": 0, "too_close_to_tell": 2}, "mean_difference": -0.0167, "mean_absolute_difference_as_percent_of_the_mean_size": 1.2, "mean_absolute_difference_in_changes_between_members_as_percent_of_their_mean_size": null}, "DD-PBE0 against r²SCAN": {"on_each_member's_sign": {"agree": 3, "disagree": 0}, "on_each_pair's_order": {"agree": 1, "disagree": 0, "too_close_to_tell": 2}, "mean_difference": -0.0167, "mean_absolute_difference_as_percent_of_the_mean_size": 1.2, "mean_absolute_difference_in_changes_between_members_as_percent_of_their_mean_size": null}, "HISS against r²SCAN": {"on_each_member's_sign": {"agree": 3, "disagree": 0}, "on_each_pair's_order": {"agree": 1, "disagree": 0, "too_close_to_tell": 2}, "mean_difference": -0.01, "mean_absolute_difference_as_percent_of_the_mean_size": 1.5, "mean_absolute_difference_in_changes_between_members_as_percent_of_their_mean_size": null}, "HSE06, relaxed against r²SCAN": {"on_each_member's_sign": {"agree": 2, "disagree": 0}, "on_each_pair's_order": {"agree": 1, "disagree": 0}, "mean_difference": -0.005, "mean_absolute_difference_as_percent_of_the_mean_size": 0.3, "mean_absolute_difference_in_changes_between_members_as_percent_of_their_mean_size": 1.7}}}, {"quantity": "the mean over sites of log10 of the rate per second of the lowest hop found at charge 0 (N₂ moves to another place), at 400 °C", "methods_and_checks": ["Plane-wave PAW DFT in our DFT code, in periodic amorphous cells of about 72 metal atoms that a learned potential quenched and r²SCAN relaxed. r²SCAN found the structures, and the hybrids are single points there. DD-PBE0 has 1/ε∞ of exact exchange, and HISS is a double range-separated hybrid. Each site is an O that was chosen beside its cell's widest void. \"HSE06, relaxed\" is no single point, but has each structure converged again in HSE06. At each charge DFT relaxed starting structures about the site. Where a first round of those gave a form of the wanted sort, with an even number of electrons, a learned potential proposed more. The lowest form of that sort was taken, which needn't be the lowest in the cell. Where hops were searched, it then settled, step by step, into any lower minimum that it reaches with its charge kept, either over less than 0.2 eV or, if that minimum is no hop away, by a way no higher than its lowest hop. The film wasn't annealed about it. Only whole, neutral N₂ was searched. The first starts lay within about 3.5 Å of the chosen O, and were followed wherever they relaxed to. No dispersion correction was added, which would lower a molecule's energy in the film. Its turning and rattling are treated as harmonic vibrations, which is crude in a wide void. A hop moves the defect by over 1.5 Å, or changes which anions are bonded to each other. It keeps its charge all the way, and in r²SCAN has a barrier back of at least 0.15 eV. Ways on which the charge leaves for a band weren't aimed at, and don't count. A hop may only cross the void that it's in, and leaving that can take several times as much, so the lowest doesn't show how mobile it is. It starts beside its cell's widest void, so the barriers to leaving that are probably higher than those between narrower places. A hop's barrier is r²SCAN's highest saddle over the start, with no zero-point energy or correction for images. Where it has several, those within 0.1 eV of that one were tested too, and some lower ones, as where its prefactor is large. Its rate adds the waiting time over any of them that lengthens the wait by a quarter or more in some method. An untested one may still be the slowest. A rate is along that one way, and counts no time in any minimum but the start. A hop's end may fall further. A single hop may be undone, so these aren't the activation energies of diffusion. A hop is a site's lowest of its sort in r²SCAN, even where the defect would sooner ionise. A site has no value where none of that sort was converged, and may have none where its search suggests a lower one, so those that have one needn't be typical. Nor has it one in a method in which the hop is shallow, with a filled level at its start or a counted saddle over the conduction edge or within 0.3 eV of it. Of a site's hops that end with the same sort of bonds among anions, only the lowest counts, and none does where a lower way was left unjoined. Rates are from harmonic transition-state theory with quantum modes and no thermal expansion, times Skodje and Truhlar's tunnelling factor for a parabolic barrier. A prefactor is one saddle's rate divided by exp(−barrier/kT), so it includes the zero-point energy, which the barrier leaves out. Every method's rate has r²SCAN's prefactor, in which any other mode within 15 cm⁻¹ of zero counts as 15. Two sites that lead to one form and hop count once. The methods share their sites, so they can agree on a difference that is only the sites' scatter. At 14 sites of seven such defects in two compositions, r²SCAN's search was repeated with about twice the starts and paths. Two, of F and Cl in an O's place, found lower starts and hadn't ended. Of the others' 14 lowest barriers, eight stayed within 0.05 eV, and six fell, by 3 to 23%, so a lower hop is often missed. Converged again in cells four times as large, in r²SCAN at the lower cutoff, 13 barriers moved by 0.06 eV (root mean square; 4% of their mean), and one of them by about 20%. Another, which moves 26 atoms, didn't converge there. At the same structures, 94 r²SCAN barriers, none of them O₂'s, differed in VASP by 0.05 eV (root mean square; 4% of their mean), and the oxide ion's by 9%. Against the RPA at the same structures, 131 barriers of F, Cl, N₂ and the oxide ion differed by 8% in r²SCAN, 4% in HSE06, 5% in DD-PBE0 and 14% in HISS (root mean squares, over their mean of 1.3 eV). These defects' prefactors weren't tested, and nor was the harmonic approximation. We know of no measured barrier or rate that is surely this defect's, so these values are unchecked."], "members": [{"member": "In:Ga:Zn = 3:1:0, cooled at 10 K/ps", "note": "Over 8 of 8 sites, with a standard error of about 2.63.", "r²SCAN": -1.6, "HSE06": -1.2, "DD-PBE0": -1.3, "HISS": -1.5}, {"member": "In:Ga:Zn = 3:1:1, cooled at 10 K/ps", "note": "Over 6 of 8 sites, with a standard error of about 2.57. Those that have it needn't be typical.", "r²SCAN": -4.4, "HSE06": -4.6, "DD-PBE0": -4.6, "HISS": -4.8, "HSE06, relaxed": -4.5}, {"member": "In:Ga:Zn = 3:1:2, cooled at 10 K/ps", "note": "Over 6 of 7 sites, with a standard error of about 2.87.", "r²SCAN": -0.4, "HSE06": -0.4, "DD-PBE0": -0.3, "HISS": -0.1, "HSE06, relaxed": -0.4}], "agreement": {"margin": 4.06, "all methods": {"on_each_member's_sign": {"agree": 1, "disagree": 0, "too_close_to_tell": 2}, "on_each_pair's_order": {"agree": 0, "disagree": 0, "too_close_to_tell": 3}}, "HSE06 against r²SCAN": {"on_each_member's_sign": {"agree": 1, "disagree": 0, "too_close_to_tell": 2}, "on_each_pair's_order": {"agree": 0, "disagree": 0, "too_close_to_tell": 3}, "mean_difference": 0.0667, "mean_absolute_difference_as_percent_of_the_mean_size": null, "mean_absolute_difference_in_changes_between_members_as_percent_of_their_mean_size": null}, "DD-PBE0 against r²SCAN": {"on_each_member's_sign": {"agree": 1, "disagree": 0, "too_close_to_tell": 2}, "on_each_pair's_order": {"agree": 0, "disagree": 0, "too_close_to_tell": 3}, "mean_difference": 0.0667, "mean_absolute_difference_as_percent_of_the_mean_size": null, "mean_absolute_difference_in_changes_between_members_as_percent_of_their_mean_size": null}, "HISS against r²SCAN": {"on_each_member's_sign": {"agree": 1, "disagree": 0, "too_close_to_tell": 2}, "on_each_pair's_order": {"agree": 0, "disagree": 0, "too_close_to_tell": 3}, "mean_difference": 0.0, "mean_absolute_difference_as_percent_of_the_mean_size": null, "mean_absolute_difference_in_changes_between_members_as_percent_of_their_mean_size": null}, "HSE06, relaxed against r²SCAN": {"on_each_member's_sign": {"agree": 1, "disagree": 0, "too_close_to_tell": 1}, "on_each_pair's_order": {"agree": 0, "disagree": 0, "too_close_to_tell": 1}, "mean_difference": -0.05, "mean_absolute_difference_as_percent_of_the_mean_size": null, "mean_absolute_difference_in_changes_between_members_as_percent_of_their_mean_size": null}}}, {"quantity": "the mean over sites of the formation energy at charge 0, in eV", "methods_and_checks": ["Plane-wave PAW DFT in our DFT code, in periodic amorphous cells of about 72 metal atoms that a learned potential quenched and r²SCAN relaxed. r²SCAN found the structures, and the hybrids are single points there. DD-PBE0 has 1/ε∞ of exact exchange, and HISS is a double range-separated hybrid. Each site is an O that was chosen beside its cell's widest void. \"HSE06, relaxed\" is no single point, but has each structure converged again in HSE06. At each charge DFT relaxed starting structures about the site. Where a first round of those gave a form of the wanted sort, with an even number of electrons, a learned potential proposed more. The lowest form of that sort was taken, which needn't be the lowest in the cell. Where hops were searched, it then settled, step by step, into any lower minimum that it reaches with its charge kept, either over less than 0.2 eV or, if that minimum is no hop away, by a way no higher than its lowest hop. The film wasn't annealed about it. Only whole, neutral N₂ was searched. The first starts lay within about 3.5 Å of the chosen O, and were followed wherever they relaxed to. No dispersion correction was added, which would lower a molecule's energy in the film. Its turning and rattling are treated as harmonic vibrations, which is crude in a wide void. A formation energy counts from the free molecule at rest. A site that has no such form, as one that traps nothing, has no value. Two sites that lead to one form count once. The methods share their sites, so they can agree on a difference that is only the sites' scatter. At 30 sites of ten such defects in three compositions, r²SCAN's search was repeated with up to twice the starts and other random shakes. Of their 55 forms, 51 kept their energy within 0.05 eV. The other four differed by 0.3 to 0.5 eV (20 to 35% of r²SCAN's mean gap), two each way, so a search can miss a lower form. In cells four times as large, relaxed again in r²SCAN at the lower cutoff and with no new search, 55 formation energies moved by 0.13 eV, and 39 levels by 0.12 (root mean squares; both about 9% of that gap). Those of charged added O, of two holes and of two trapped electrons moved by up to 0.5. At the same structures, 16 r²SCAN levels differed in VASP by 0.04 eV, and 47 formation energies by 0.08 (root mean squares; 3 and 6% of that gap). No energy or level of this defect in an amorphous film was compared with a measurement, so those and their trends with composition are unchecked."], "members": [{"member": "In:Ga:Zn = 3:1:0, cooled at 10 K/ps", "note": "Over 8 of 8 sites, with a standard error of about 0.08. Hops were searched at 8 sites, which lets a form settle lower.", "r²SCAN": 1.35, "HSE06": 1.73, "DD-PBE0": 1.71, "HISS": 1.59, "HSE06, relaxed": 1.72}, {"member": "In:Ga:Zn = 3:1:1, cooled at 10 K/ps", "note": "Over 8 of 8 sites, with a standard error of about 0.15. Hops were searched at 8 sites, which lets a form settle lower.", "r²SCAN": 0.85, "HSE06": 1.22, "DD-PBE0": 1.19, "HISS": 1.07, "HSE06, relaxed": 1.21}, {"member": "In:Ga:Zn = 3:1:2, cooled at 10 K/ps", "note": "Over 7 of 7 sites, with a standard error of about 0.27. Hops were searched at 7 sites, which lets a form settle lower."}]}]}